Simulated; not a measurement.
{"formula": "Sc2Cr2C3", "space_group": "C2/m", "property": "magnetocrystalline anisotropy and orbital moments", "method": {"name": "r²SCAN with spin–orbit coupling, in the projected form, by second variation, summed by tetrahedra", "program": "dft", "known_error": "On 20 ferromagnetic metals in our tests, given their measured structures and orders, it had the measured easy direction for 16 and the anisotropy constant within a factor of two for 10, but another order can reverse its sign. r²SCAN has no unique form for spins that can tilt. On 60 random magnets with small cells, in the DFT code but with smearing, older PAW data and coarser k-meshes, the spin–orbit part in its multicollinear form, which we trust less, differed from the projected form's by a median of 21%, and had the other sign for 6. In the projected form, second variation came within 10% of self-consistent runs for 56 of the 58 of those that had both."}, "notes": ["In the calculated order, spins are opposed in all of the Cr–Cr pairs at 2.64 Å and in none at 3.13 Å. The real crystal's pattern can be another.", "The anisotropy is for 0 K, and includes the dipolar energy. We haven't tested the orbital moments against measurements.", "An element's sites are numbered as they come in the structure."], "caution": "The crystal's structure or ground state is in some doubt; see the notes after the results.", "structure": {"cell": {"a": 10.764, "b": 3.131, "c": 5.323, "beta": 112.31}, "sites": [["Sc", "4i", 0.3882, 0, 0.1652], ["Cr", "4i", 0.1594, 0, 0.324], ["C", "2a", 0, 0, 0], ["C", "4i", 0.244, 0, 0.7275]], "relaxed_in": "r²SCAN", "starting_structure": "a guess, made by putting other elements into another crystal's structure, and relaxing or resizing it with learned potentials"}, "values": {"anisotropy_constant_MJ_per_m3": 0.032, "anisotropy_energy_meV_per_magnetic_atom": 0.0083, "easy_axis": "[−0.84 0 1]", "hard_axis": "[0.39 0 1]", "direction_is_clear_of_the_k_point_error": true, "orbital_moments_μB": {"spins along [−0.84 0 1]": {"Cr": -0.006}, "spins along b": {"Cr": -0.008}}}, "ground_state": {"method": "r²SCAN", "program": "dft", "energy_above_hull_meV_per_atom": 0, "magnetic_order": "antiferromagnetic"}, "notes_on_the_results": {"notes": ["Spin–orbit coupling is added to the collinear state by second variation. In r²SCAN the spin moments within atomic spheres are Cr ±0.83, C1 ±0.11, C2 ±0.04 μB.", "The easiest direction is [−0.84 0 1]. Spins along b cost 0.0083 meV per magnetic atom more, and along [0.39 0 1], the hardest, 0.0847. The barrier between the first two is K = 0.0320 MJ/m³, to within about 0.0081 from the k-points and how they are summed.", "In meV per magnetic atom, the energy along b less that along [−0.84 0 1] is made of +0.0109 from spin–orbit coupling in second variation with smearing, −0.0008 from removing the smearing and −0.0018 from the dipolar fields between the atoms (without a sample's shape). Half the change in each element's spin–orbit energy is Sc +0.0009, Cr +0.0101, C +0.0001. That splits what two elements cause together equally between them, and would add up to the first part if second order were exact.", "Orbital moments are means over a site's atoms, projected on orthogonalised (Löwdin) atomic orbitals, in second variation, and positive where parallel to the atom's spin.", "The dipolar part is summed over the spin density of the run without spin–orbit coupling. It leaves out each atom's field on itself, taking an atom to be all the points that lie nearest to it. With touching spheres as the atoms, it would be +0.0005 meV per magnetic atom, in place of −0.0018.", "In its projected form, r²SCAN sees the spin density only along the direction that is being tested, so a tilt of the spins away from that direction has no exchange field.", "The finest k-mesh has 2,016 points. The directions' energies are summed on it by tetrahedra, which have no smearing but converge more slowly with the k-mesh. The density, the spin and orbital moments and the elements' shares have a Gaussian smearing of 0.1 eV. The PAW data and the cutoff, of 528 eV, are the defaults of the DFT code.", "The remaining notes are on the crystal's structure and ground state.", "DFT often gives a metal weak moments that the real one lacks, so this one's may not be real."]}, "run_times": {"this_property": ["r²SCAN single point (14 atoms, 252 k-points, spin-polarised): 47 s on 8 vCPUs (Intel Xeon).", "NumPy and SciPy, dipolar sum over the spin density: 8 s on 8 vCPUs (Intel Xeon).", "r²SCAN single point with force-theorem magnetic anisotropy, continued from the converged state (14 atoms, 252 k-points, 2,016-point k-mesh for the non-self-consistent bands, spin-polarised): 13 min on 8 vCPUs (Intel Xeon).", "Together these used 1.8 vCPU-hours."]}}